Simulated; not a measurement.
{"series": "Adsorption of InCl3 on α-Al₂O₃(0001)", "what_changes": "how the surface is ended", "about": "These values are gathered from the members' own records, and the series may have further members that aren't given here. A pair of members is compared in the methods that have both. The methods disagree on it if two put it in opposite orders, each by more than any stated margin, and it's otherwise too close to tell if one is within that margin. Signs are counted likewise. A percentage is null where the mean size is within the margin. Agreement between methods doesn't show that they're right.", "quantities": [{"quantity": "adsorption energy, in eV", "methods_and_checks": ["Plane-wave PAW DFT, with one adsorbate in a periodic slab's cell. A learned potential proposed the poses, r²SCAN+rVV10 relaxed the best, and the other functionals took its lowest structure, which they relaxed again on metals and left as it was elsewhere, so another form may be lower in them. Each value is for the lowest structure found in which the adsorbate stays whole, counted from the clean slab and the free adsorbate, and is negative for binding. A member that reacted in every start, or in effect in its lowest structure, is missing. Reactions weren't searched for and no barrier was calculated, so a member with no remark on a lower product may be only metastable too. Members can also differ in their cell, as each one's coverage shows, and unlike surfaces in their slab's thickness and in how fully they're ended."], "members": [{"member": "bare α-Al₂O₃(0001)", "note": "0.7 per nm²; Cl bonded to the surface's Al at 2.30 Å; counted from the monomer, though its vapour can be largely dimers; its class is unchecked against measurements", "r²SCAN+rVV10": -5.04, "rev-vdW-DF2": -4.47, "RPBE-D3": -4.17, "HSE06-D3": -5.05, "ωB97M-V": -4.9}, {"member": "fluorinated α-Al₂O₃(0001), with 15.3 bridging F per nm²", "note": "0.7 per nm²; no bond to the surface; counted from the monomer, though its vapour can be largely dimers; its class is unchecked against measurements", "r²SCAN+rVV10": -0.49, "rev-vdW-DF2": -0.36, "RPBE-D3": -0.4, "HSE06-D3": -0.61, "ωB97M-V": -0.51}, {"member": "hydroxylated α-Al₂O₃(0001), with 15.3 bridging OH per nm²", "note": "0.7 per nm²; In bonded to the surface's O at 2.30 Å, hydrogen-bonded; counted from the monomer, though its vapour can be largely dimers; its class is unchecked against measurements", "r²SCAN+rVV10": -2.87, "rev-vdW-DF2": -2.47, "RPBE-D3": -2.27, "HSE06-D3": -2.95, "ωB97M-V": -2.81}], "agreement": {"margin": 0.05, "all methods": {"on_each_member's_sign": {"agree": 3, "disagree": 0}, "on_each_pair's_order": {"agree": 3, "disagree": 0}}, "rev-vdW-DF2 against r²SCAN+rVV10": {"on_each_member's_sign": {"agree": 3, "disagree": 0}, "on_each_pair's_order": {"agree": 3, "disagree": 0}, "mean_difference": 0.367, "mean_absolute_difference_as_percent_of_the_mean_size": 13.1, "mean_absolute_difference_in_changes_between_members_as_percent_of_their_mean_size": 9.7}, "RPBE-D3 against r²SCAN+rVV10": {"on_each_member's_sign": {"agree": 3, "disagree": 0}, "on_each_pair's_order": {"agree": 3, "disagree": 0}, "mean_difference": 0.52, "mean_absolute_difference_as_percent_of_the_mean_size": 18.6, "mean_absolute_difference_in_changes_between_members_as_percent_of_their_mean_size": 17.1}, "HSE06-D3 against r²SCAN+rVV10": {"on_each_member's_sign": {"agree": 3, "disagree": 0}, "on_each_pair's_order": {"agree": 3, "disagree": 0}, "mean_difference": -0.07, "mean_absolute_difference_as_percent_of_the_mean_size": 2.5, "mean_absolute_difference_in_changes_between_members_as_percent_of_their_mean_size": 2.4}, "ωB97M-V against r²SCAN+rVV10": {"on_each_member's_sign": {"agree": 3, "disagree": 0}, "on_each_pair's_order": {"agree": 3, "disagree": 0}, "mean_difference": 0.06, "mean_absolute_difference_as_percent_of_the_mean_size": 2.6, "mean_absolute_difference_in_changes_between_members_as_percent_of_their_mean_size": 3.5}}}]}